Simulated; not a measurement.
{"series": "Vacancies, alone or with a guest, diffusing along the Σ9 (221)[1-10] symmetric tilt boundary of TiN (rock salt)", "what_changes": "the moving element", "about": "These values are gathered from the members' own records, and the series may have further members that aren't given here. A pair of members is compared in the methods that have both. The methods disagree on it if two put it in opposite orders, each by more than any stated margin, and it's otherwise too close to tell if one is within that margin. Signs are counted likewise. A percentage is null where the mean size is within the margin. Agreement between methods doesn't show that they're right.", "quantities": [{"quantity": "migration barrier in the easiest direction, in eV", "methods_and_checks": ["r²SCAN forms and saddles in the DFT code, from a learned potential's search, with the other methods as single points on those structures, scaled to their own lattices. They're at 0 K, with one defect in a small periodic cell. Each migration barrier counts from the lowest state in its own cell, so a boundary that binds the mover can have a higher one than the crystal and still carry more. A migration barrier leaves out the cost of forming the defect. No antisites were sought. Too few measurements could be compared to pass or fail our migration barriers in conducting compounds. The mean error of r²SCAN was 1.56 eV for 3 loosely measured activation energies of guests in films of TiN (205% of their size, with all of ours too high). Such measurements disagree widely, and a film may have open gaps between its grains."], "members": [{"member": "the N vacancy", "r²SCAN": 1.2, "PBEsol": 1.22, "RPBE": 1.09}, {"member": "O in place of N, with one N vacancy", "r²SCAN": 2.13, "PBEsol": 2.26, "RPBE": 1.75}, {"member": "Al in place of Ti, with one Ti vacancy", "r²SCAN": 2.65, "PBEsol": 2.54, "RPBE": 2.54}, {"member": "Si in place of Ti, with one Ti vacancy", "r²SCAN": 2.66, "PBEsol": 2.76, "RPBE": 2.44}, {"member": "the Ti vacancy", "r²SCAN": 1.46, "PBEsol": 1.43, "RPBE": 1.42}, {"member": "Cu in place of Ti, with one Ti vacancy", "r²SCAN": 2.89, "PBEsol": 3.0, "RPBE": 2.69}], "agreement": {"margin": 0.05, "all methods": {"on_each_member's_sign": {"agree": 6, "disagree": 0}, "on_each_pair's_order": {"agree": 14, "disagree": 1}}, "PBEsol against r²SCAN": {"on_each_member's_sign": {"agree": 6, "disagree": 0}, "on_each_pair's_order": {"agree": 14, "disagree": 0, "too_close_to_tell": 1}, "mean_difference": 0.0367, "mean_absolute_difference_as_percent_of_the_mean_size": 3.8, "mean_absolute_difference_in_changes_between_members_as_percent_of_their_mean_size": 13.5}, "RPBE against r²SCAN": {"on_each_member's_sign": {"agree": 6, "disagree": 0}, "on_each_pair's_order": {"agree": 14, "disagree": 0, "too_close_to_tell": 1}, "mean_difference": -0.177, "mean_absolute_difference_as_percent_of_the_mean_size": 8.2, "mean_absolute_difference_in_changes_between_members_as_percent_of_their_mean_size": 16.9}}}, {"quantity": "segregation energy of the lowest state, in eV (negative where it's bound)", "methods_and_checks": [{"for": ["the N vacancy", "O in place of N, with one N vacancy", "Al in place of Ti, with one Ti vacancy", "Si in place of Ti, with one Ti vacancy", "the Ti vacancy"], "about": "r²SCAN forms and saddles in the DFT code, from a learned potential's search, with the other methods as single points on those structures, scaled to their own lattices. They're at 0 K, with one defect in a small periodic cell. Each migration barrier counts from the lowest state in its own cell, so a boundary that binds the mover can have a higher one than the crystal and still carry more. A migration barrier leaves out the cost of forming the defect. No antisites were sought. Too few measurements could be compared to pass or fail our migration barriers in conducting compounds. The mean error of r²SCAN was 1.56 eV for 3 loosely measured activation energies of guests in films of TiN (205% of their size, with all of ours too high). Such measurements disagree widely, and a film may have open gaps between its grains."}, {"for": ["Cu in place of Ti, with one Ti vacancy"], "about": "r²SCAN forms and saddles in the DFT code, from a learned potential's search, with the other methods as single points on those structures, scaled to their own lattices. They're at 0 K, with one defect in a small periodic cell. Each migration barrier counts from the lowest state in its own cell, so a boundary that binds the mover can have a higher one than the crystal and still carry more. A migration barrier leaves out the cost of forming the defect. No antisites were sought. Too few measurements could be compared to pass or fail our migration barriers in conducting compounds. The mean error of r²SCAN was 1.56 eV for 3 loosely measured activation energies of guests in films of TiN (205% of their size, with all of ours too high). Such measurements disagree widely, and a film may have open gaps between its grains. The perfect crystal's energy, from which a segregation energy counts, is corrected to a cell of 432 sites, by r²SCAN's change there, in every method. "}], "members": [{"member": "the N vacancy", "r²SCAN": -0.27, "PBEsol": -0.26, "RPBE": -0.09}, {"member": "O in place of N, with one N vacancy", "r²SCAN": -0.93, "PBEsol": -0.89, "RPBE": -0.66}, {"member": "Al in place of Ti, with one Ti vacancy", "r²SCAN": -1.06, "PBEsol": -1.01, "RPBE": -0.96}, {"member": "Si in place of Ti, with one Ti vacancy", "r²SCAN": -2.12, "PBEsol": -1.87, "RPBE": -1.84}, {"member": "the Ti vacancy", "r²SCAN": -1.02, "PBEsol": -1.0, "RPBE": -1.01}, {"member": "Cu in place of Ti, with one Ti vacancy", "r²SCAN": -2.73, "PBEsol": -2.77, "RPBE": -2.61}], "agreement": {"margin": 0.05, "all methods": {"on_each_member's_sign": {"agree": 6, "disagree": 0}, "on_each_pair's_order": {"agree": 14, "disagree": 0, "too_close_to_tell": 1}}, "PBEsol against r²SCAN": {"on_each_member's_sign": {"agree": 6, "disagree": 0}, "on_each_pair's_order": {"agree": 14, "disagree": 0, "too_close_to_tell": 1}, "mean_difference": 0.055, "mean_absolute_difference_as_percent_of_the_mean_size": 5.0, "mean_absolute_difference_in_changes_between_members_as_percent_of_their_mean_size": 10.0}, "RPBE against r²SCAN": {"on_each_member's_sign": {"agree": 6, "disagree": 0}, "on_each_pair's_order": {"agree": 14, "disagree": 0, "too_close_to_tell": 1}, "mean_difference": 0.16, "mean_absolute_difference_as_percent_of_the_mean_size": 11.8, "mean_absolute_difference_in_changes_between_members_as_percent_of_their_mean_size": 12.1}}}, {"quantity": "migration barrier in the easiest direction less the perfect crystal's, in eV", "methods_and_checks": ["r²SCAN forms and saddles in the DFT code, from a learned potential's search, with the other methods as single points on those structures, scaled to their own lattices. They're at 0 K, with one defect in a small periodic cell. Each migration barrier counts from the lowest state in its own cell, so a boundary that binds the mover can have a higher one than the crystal and still carry more. A migration barrier leaves out the cost of forming the defect. No antisites were sought. Too few measurements could be compared to pass or fail our migration barriers in conducting compounds. The mean error of r²SCAN was 1.56 eV for 3 loosely measured activation energies of guests in films of TiN (205% of their size, with all of ours too high). Such measurements disagree widely, and a film may have open gaps between its grains."], "members": [{"member": "the N vacancy", "r²SCAN": -2.58, "PBEsol": -2.49, "RPBE": -2.24}, {"member": "O in place of N, with one N vacancy", "r²SCAN": -1.27, "PBEsol": -1.1, "RPBE": -1.26}, {"member": "Al in place of Ti, with one Ti vacancy", "r²SCAN": -1.16, "PBEsol": -1.4, "RPBE": -0.94}, {"member": "Si in place of Ti, with one Ti vacancy", "r²SCAN": -1.04, "PBEsol": -1.21, "RPBE": -0.88}, {"member": "the Ti vacancy", "r²SCAN": -2.41, "PBEsol": -2.59, "RPBE": -2.12}, {"member": "Cu in place of Ti, with one Ti vacancy", "r²SCAN": -0.02, "PBEsol": 0.0, "RPBE": 0.08}], "agreement": {"margin": 0.05, "all methods": {"on_each_member's_sign": {"agree": 5, "disagree": 0, "too_close_to_tell": 1}, "on_each_pair's_order": {"agree": 12, "disagree": 3}}, "PBEsol against r²SCAN": {"on_each_member's_sign": {"agree": 5, "disagree": 0, "too_close_to_tell": 1}, "on_each_pair's_order": {"agree": 12, "disagree": 3}, "mean_difference": -0.0517, "mean_absolute_difference_as_percent_of_the_mean_size": 10.3, "mean_absolute_difference_in_changes_between_members_as_percent_of_their_mean_size": 17.9}, "RPBE against r²SCAN": {"on_each_member's_sign": {"agree": 5, "disagree": 0, "too_close_to_tell": 1}, "on_each_pair's_order": {"agree": 15, "disagree": 0}, "mean_difference": 0.187, "mean_absolute_difference_as_percent_of_the_mean_size": 13.2, "mean_absolute_difference_in_changes_between_members_as_percent_of_their_mean_size": 13.4}}}, {"quantity": "activation energy of that mover's dilute flux in the easiest direction less the perfect crystal's, in eV (with the segregation energy counted)", "methods_and_checks": [{"for": ["the N vacancy", "O in place of N, with one N vacancy", "Al in place of Ti, with one Ti vacancy", "Si in place of Ti, with one Ti vacancy", "the Ti vacancy"], "about": "r²SCAN forms and saddles in the DFT code, from a learned potential's search, with the other methods as single points on those structures, scaled to their own lattices. They're at 0 K, with one defect in a small periodic cell. Each migration barrier counts from the lowest state in its own cell, so a boundary that binds the mover can have a higher one than the crystal and still carry more. A migration barrier leaves out the cost of forming the defect. No antisites were sought. Too few measurements could be compared to pass or fail our migration barriers in conducting compounds. The mean error of r²SCAN was 1.56 eV for 3 loosely measured activation energies of guests in films of TiN (205% of their size, with all of ours too high). Such measurements disagree widely, and a film may have open gaps between its grains."}, {"for": ["Cu in place of Ti, with one Ti vacancy"], "about": "r²SCAN forms and saddles in the DFT code, from a learned potential's search, with the other methods as single points on those structures, scaled to their own lattices. They're at 0 K, with one defect in a small periodic cell. Each migration barrier counts from the lowest state in its own cell, so a boundary that binds the mover can have a higher one than the crystal and still carry more. A migration barrier leaves out the cost of forming the defect. No antisites were sought. Too few measurements could be compared to pass or fail our migration barriers in conducting compounds. The mean error of r²SCAN was 1.56 eV for 3 loosely measured activation energies of guests in films of TiN (205% of their size, with all of ours too high). Such measurements disagree widely, and a film may have open gaps between its grains. The perfect crystal's energy, from which a segregation energy counts, is corrected to a cell of 432 sites, by r²SCAN's change there, in every method. "}], "members": [{"member": "the N vacancy", "r²SCAN": -2.84, "PBEsol": -2.75, "RPBE": -2.33}, {"member": "O in place of N, with one N vacancy", "r²SCAN": -2.2, "PBEsol": -1.99, "RPBE": -1.91}, {"member": "Al in place of Ti, with one Ti vacancy", "r²SCAN": -2.22, "PBEsol": -2.41, "RPBE": -1.89}, {"member": "Si in place of Ti, with one Ti vacancy", "r²SCAN": -3.16, "PBEsol": -3.07, "RPBE": -2.73}, {"member": "the Ti vacancy", "r²SCAN": -3.43, "PBEsol": -3.59, "RPBE": -3.13}, {"member": "Cu in place of Ti, with one Ti vacancy", "r²SCAN": -2.75, "PBEsol": -2.77, "RPBE": -2.53}], "agreement": {"margin": 0.05, "all methods": {"on_each_member's_sign": {"agree": 6, "disagree": 0}, "on_each_pair's_order": {"agree": 13, "disagree": 1, "too_close_to_tell": 1}}, "PBEsol against r²SCAN": {"on_each_member's_sign": {"agree": 6, "disagree": 0}, "on_each_pair's_order": {"agree": 13, "disagree": 0, "too_close_to_tell": 2}, "mean_difference": 0.00333, "mean_absolute_difference_as_percent_of_the_mean_size": 4.6, "mean_absolute_difference_in_changes_between_members_as_percent_of_their_mean_size": 31.6}, "RPBE against r²SCAN": {"on_each_member's_sign": {"agree": 6, "disagree": 0}, "on_each_pair's_order": {"agree": 13, "disagree": 1, "too_close_to_tell": 1}, "mean_difference": 0.347, "mean_absolute_difference_as_percent_of_the_mean_size": 12.5, "mean_absolute_difference_in_changes_between_members_as_percent_of_their_mean_size": 21.0}}}]}